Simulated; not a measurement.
{"material": "I4₁22 CdAs₂(100) on Pmn2₁ Ag₃PSe₄(010)", "family": "junctions of semiconductors and insulators", "design": {"substrate": "Ag3PSe4", "film": "CdAs2", "fit": 1}, "method": "One abrupt interface between two stoichiometric slabs in vacuum, at 0 K, with the film strained to the substrate. Indices are on the axes of each space group's standard setting. Each crystal was relaxed beforehand in r²SCAN+rVV10 in VASP. The learned potential PET-MAD ranked its faces and endings, and with D3 chose the arrangement, and but for magnetic metals and some other magnets set the film's thinning and inner displacements and each slab's far face, which DFT holds as they are. r²SCAN+rVV10 in our DFT code (PAW, 480 eV, dipole correction) relaxed up to 6 Å on each side of the interface, and the same atoms of each slab alone, for up to three pairs of endings. The values are those of the pair with the highest work of separation less the cost of its two cuts, which is the potential's less what the bare slabs gain in DFT. Band edges are those of the unstrained bulk crystals in HSE06, plus any spin–orbit shift from r²SCAN in VASP, lined up by the atoms' potentials in each slab's middle, and followed to the interface along any field there.", "check_against_measurements": {"summary": "The valence offsets were compared with published measurements on 103 pairs, whatever face was measured, and the conduction offsets on 40, many of them derived from measured gaps. They were 0.91 and 0.93 eV off (root mean square). Half of the valence offsets were within 0.38 eV, but 19 missed by over 1 eV, and the worst by 3.9 eV. Sorted afterwards, those with a face that is said to be made neutral by a partly filled plane, or with a warning of a field, did no better than predicting no change, and those with a gap of over 6 eV were about 1.2 eV off. The work and the dipole are unchecked. About a fifth of the library was added after this comparison: most of its magnets, ordered alloys and semimetals, every crystal of over 24 atoms, and those with Pr, Nd or a noble gas.", "properties": {"valence offset": {"bar": "missed, with a mean error in a change of 0.92 eV, against a bar of 0.35 and 1.76 for predicting no change", "least_change_taken_as_resolved": "0.95 eV"}, "conduction offset": {"bar": "missed, with a mean error in a change of 0.70 eV, against a bar of 0.35 and 1.42 for predicting no change", "least_change_taken_as_resolved": "0.95 eV"}}}, "known_limit": "Our DFT code often warns that a k-mesh, which is shifted off Γ, lacks the crystal's symmetry. For 107 bulk crystals with that warning, the HSE06 gaps were within 0.1 eV of VASP's. Its effect on the slabs is untested.", "warnings": ["Nothing tests how far the two crystals would react in time, or whether this interface could be grown. Other faces, endings or oxygen contents can give very different values."], "caution": "Some of these results are doubtful; see the notes after them.", "substrate": {"formula": "Ag3PSe4", "space_group": "Pmn2_1", "lattice_lengths_A": [7.972, 7.166, 6.817], "face": "(010)", "cells_in_the_ending": 1, "outer_planes_before_relaxing": "Se₂, Ag₂ at 0.3 Å, PSe at 1.1 Å, Ag at 1.4 Å", "on_the_relaxed_bare_face": "each element's outermost atom lies at a depth of 0.0 Å for Se, 1.1 Å for Ag and 1.2 Å for P", "hse06_gap_eV": 1.33, "r2scan_rvv10_gap_without_spin_orbit_coupling_eV": 0.7, "spin_orbit_coupling_included": true, "bare_ionisation_energy_eV": 5.78, "bare_electron_affinity_eV": 4.45}, "film": {"formula": "CdAs2", "space_group": "I4_122", "lattice_lengths_A": [7.997, 7.997, 4.701], "face": "(100)", "cells_in_the_ending": 1, "outer_planes_before_relaxing": "Cd, As at 0.5 Å, As₂ at 2.0 Å (the cut goes through a plane of Cd₂, and leaves it partly filled, with Cd)", "on_the_relaxed_bare_face": "each element's outermost atom lies at a depth of 0.0 Å for Cd and 0.1 Å for As", "note": "The lattice lengths are the unstrained crystal's, and the bare levels the strained film's.", "hse06_gap_eV": 0.91, "r2scan_rvv10_gap_without_spin_orbit_coupling_eV": 0.6, "spin_orbit_coupling_included": true, "bare_ionisation_energy_eV": 4.49, "bare_electron_affinity_eV": 3.58}, "fit": "3 cells of CdAs₂(100) on 2 of Ag₃PSe₄(010), with [010] along [100], in 108.7 Å² and 236 atoms; the film is strained by −0.3% and −3.3% in the plane and +2.5% along its normal", "values": {"valence_offset_eV": 1.03, "conduction_offset_eV": 0.61, "work_of_separation_J_per_m2": 0.47, "shortest_distance_across_A": 2.6, "interface_dipole_eV": -0.25, "alignment": "staggered (type II), with the lower conduction edge in Ag₃PSe₄ and the higher valence edge in CdAs₂"}, "standard_errors": {"valence_offset_eV": 0.2, "conduction_offset_eV": 0.2, "interface_dipole_eV": 0.2}, "definitions": {"valence_offset_eV": "The film's valence edge less the substrate's.", "conduction_offset_eV": "The film's conduction edge less the substrate's.", "work_of_separation_J_per_m2": "The energy to part the interface into two relaxed slabs, with the film still strained.", "shortest_distance_across_A": "The shortest distance between an atom of the substrate and one of the film.", "interface_dipole_eV": "How far joining raises the film's levels against the substrate's, from where a common vacuum level puts them.", "standard_errors": "Rough allowances for tied endings, a field in a slab, charge in r²SCAN's bands or a semimetal's gap on the k-mesh. They aren't statistical, and leave out the method's own error."}, "search": ["the learned potential PET-MAD, with D3's dispersion, relaxed 32 placings, and has a work of separation of 0.58 J/m² for this one", "Ag₃PSe₄ ends, before relaxing and in one cell of its face, in Se₂, Ag₂ at 0.3 Å, PSe at 1.1 Å, Ag at 1.4 Å", "CdAs₂ ends, before relaxing and in one cell of its face, in Cd, As at 0.5 Å, As₂ at 2.0 Å (the cut goes through a plane of Cd₂, and leaves it partly filled, with Cd)", "CdAs₂ is chiral, and the search may have laid it in either hand"], "other_endings": [], "bonding": "shortest distance across 2.60 Å (As–Ag, the film's atom first); contacts within 1.17 times their covalent radii and 0.7 Å of both atoms' shortest: As–Ag 0.9 per nm² at 2.60 Å, Cd–Se 1.8 per nm² at 2.65–2.69 Å, Cd–Ag 0.9 per nm² at 2.91 Å", "structure": {"cell_A": [[0.0, 7.972, 0.0], [-13.635, 0.0, 0.0], [0.0, 0.0, 67.2]], "symbols": "Se Se Ag Ag Se P Ag Se Se Ag P Se Ag Ag Se Se Se Se Ag Ag Se P Ag Se Se Ag P Se Ag Ag Se Se Se Se Ag Ag Se P Ag Se Se Ag P Se Ag Ag Se Se Se Se Ag Ag Se P Ag Se Se Ag P Se Ag Ag Se Se Se Se Ag Ag Se P Ag Se Se Ag P Se Ag Ag Se Se Se Se Ag Ag Se P Ag Se Se Ag P Se Ag Ag Se Se Se Se Ag Ag Se P Ag Se Se Ag P Se Ag Ag Se Se Se Se Ag Ag Se P Ag Se Se Ag P Se Ag Ag Se Se Cd As As As As Cd Cd As As As As Cd Cd As As As As Cd Cd As As As As Cd Cd As As As As Cd Cd As As As As Cd Cd As As As As Cd Cd As As As As Cd Cd As As As As Cd Cd As As As As Cd Cd As As As As Cd Cd As As As As Cd Cd As As As As Cd Cd As As As As Cd Cd As As As As Cd Cd As As As As Cd Cd As As As As Cd Cd As As As As Cd", "substrate_atoms": 128, "positions_from_the_learned_potential_A": [[-2.99, 1.78, 7.33], [-2.99, 6.2, 7.33], [-0.74, 2.12, 8.48], [-0.74, 5.84, 8.46], [-5.91, 7.96, 8.32], [-3.68, 0.0, 8.48], [-3.15, 3.99, 8.84], [-6.02, 3.98, 9.36], [-2.76, 0.0, 10.53], [-0.02, 7.97, 10.81], [-0.2, 3.99, 11.35], [-2.43, 3.98, 11.37], [-3.81, 1.81, 12.1], [-3.81, 6.17, 12.1], [-6.35, 2.17, 12.43], [-6.35, 5.8, 12.43], [-2.94, 1.82, 14.64], [-2.94, 6.16, 14.64], [-0.4, 2.18, 14.96], [-0.4, 5.79, 14.96], [-5.84, 0.0, 15.71], [-3.62, 0.0, 15.76], [-3.41, 3.99, 16.08], [-6.1, 3.99, 16.46], [-2.69, 0.0, 17.77], [-0.0, 0.0, 18.15], [-0.21, 3.99, 18.47], [-2.43, 3.99, 18.52], [-3.81, 1.81, 19.27], [-3.81, 6.17, 19.27], [-6.35, 2.17, 19.59], [-6.35, 5.8, 19.59], [-2.94, 1.82, 21.8], [-2.94, 6.16, 21.8], [-0.4, 2.18, 22.13], [-0.4, 5.79, 22.13], [-5.84, 0.0, 22.88], [-3.62, 0.0, 22.92], [-3.41, 3.99, 23.25], [-6.1, 3.99, 23.62], [-2.69, 0.0, 24.94], [-0.0, 0.0, 25.31], [-0.21, 3.99, 25.64], [-2.43, 3.99, 25.68], [-3.81, 1.81, 26.43], [-3.81, 6.17, 26.43], [-6.35, 2.17, 26.76], [-6.35, 5.8, 26.76], [-2.94, 1.82, 28.97], [-2.94, 6.16, 28.97], [-0.4, 2.18, 29.3], [-0.4, 5.79, 29.3], [-5.83, 7.95, 30.06], [-3.6, 0.01, 30.06], [-3.26, 4.02, 30.56], [-6.01, 3.96, 30.7], [-2.61, 0.05, 32.07], [-13.6, 0.4, 32.48], [-0.2, 4.02, 32.8], [-2.42, 3.85, 33.06], [-3.8, 1.54, 33.82], [-3.87, 5.97, 32.98], [-6.12, 2.55, 34.2], [-6.4, 6.1, 33.44], [-9.81, 1.78, 7.33], [-9.8, 6.2, 7.33], [-7.55, 2.12, 8.48], [-7.55, 5.84, 8.46], [-12.72, 7.96, 8.32], [-10.5, 0.0, 8.48], [-9.96, 3.99, 8.84], [-12.84, 3.98, 9.36], [-9.58, 0.0, 10.53], [-6.84, 7.97, 10.81], [-7.02, 3.99, 11.35], [-9.25, 3.98, 11.37], [-10.62, 1.81, 12.1], [-10.62, 6.17, 12.1], [-13.17, 2.17, 12.43], [-13.17, 5.8, 12.43], [-9.76, 1.82, 14.64], [-9.76, 6.16, 14.64], [-7.22, 2.18, 14.96], [-7.22, 5.79, 14.96], [-12.66, 0.0, 15.71], [-10.44, 0.0, 15.76], [-10.23, 3.99, 16.08], [-12.91, 3.99, 16.46], [-9.51, 0.0, 17.77], [-6.82, 0.0, 18.15], [-7.03, 3.99, 18.47], [-9.25, 3.99, 18.52], [-10.62, 1.81, 19.27], [-10.62, 6.17, 19.27], [-13.17, 2.17, 19.59], [-13.17, 5.8, 19.59], [-9.76, 1.82, 21.8], [-9.76, 6.16, 21.8], [-7.22, 2.18, 22.13], [-7.22, 5.79, 22.13], [-12.66, 0.0, 22.88], [-10.44, 0.0, 22.92], [-10.23, 3.99, 23.25], [-12.91, 3.99, 23.62], [-9.51, 0.0, 24.94], [-6.82, 0.0, 25.31], [-7.03, 3.99, 25.64], [-9.25, 3.99, 25.68], [-10.62, 1.81, 26.43], [-10.62, 6.17, 26.43], [-13.17, 2.17, 26.76], [-13.17, 5.8, 26.76], [-9.76, 1.82, 28.97], [-9.76, 6.16, 28.97], [-7.22, 2.18, 29.3], [-7.22, 5.79, 29.3], [-12.65, 7.96, 30.06], [-10.43, 0.01, 30.04], [-10.15, 4.03, 30.59], [-12.9, 3.97, 30.79], [-9.41, 0.02, 32.07], [-6.67, 0.78, 32.38], [-6.89, 4.02, 32.73], [-9.11, 3.66, 32.99], [-11.04, 1.62, 33.14], [-10.4, 5.83, 33.04], [-13.17, 2.37, 34.21], [-12.99, 5.95, 33.67], [-9.04, 2.72, 59.87], [-11.73, 4.48, 59.71], [-13.13, 5.86, 58.27], [-10.92, 2.77, 58.1], [-9.65, 4.33, 56.69], [-11.47, 6.31, 56.25], [-12.6, 2.35, 55.97], [-9.69, 0.25, 55.57], [-10.82, 1.79, 54.06], [-13.09, 6.69, 54.07], [-11.95, 0.25, 52.54], [-9.13, 2.24, 52.02], [-10.24, 6.23, 52.02], [-11.96, 4.24, 51.48], [-13.1, 5.77, 49.97], [-10.82, 2.71, 49.97], [-9.68, 4.24, 48.44], [-11.4, 6.23, 47.92], [-12.51, 2.24, 47.92], [-9.68, 0.25, 47.38], [-10.82, 1.79, 45.87], [-13.09, 6.69, 45.87], [-11.95, 0.25, 44.34], [-9.13, 2.24, 43.82], [-10.24, 6.23, 43.82], [-11.96, 4.24, 43.28], [-13.1, 5.77, 41.77], [-10.82, 2.71, 41.77], [-9.69, 4.24, 40.27], [-11.37, 6.27, 39.77], [-12.46, 2.3, 39.58], [-9.73, 0.31, 39.22], [-10.74, 1.84, 37.61], [-13.07, 6.71, 37.72], [-12.0, 0.34, 36.21], [-10.14, 6.51, 35.72], [-4.49, 2.72, 59.87], [-7.18, 4.48, 59.71], [-8.58, 5.86, 58.27], [-6.38, 2.77, 58.1], [-5.11, 4.33, 56.69], [-6.92, 6.31, 56.25], [-8.06, 2.35, 55.97], [-5.15, 0.25, 55.57], [-6.28, 1.79, 54.06], [-8.55, 6.69, 54.07], [-7.41, 0.25, 52.54], [-4.58, 2.24, 52.02], [-5.69, 6.23, 52.02], [-7.41, 4.24, 51.48], [-8.55, 5.77, 49.97], [-6.27, 2.71, 49.97], [-5.14, 4.24, 48.44], [-6.85, 6.23, 47.92], [-7.97, 2.24, 47.92], [-5.14, 0.25, 47.38], [-6.28, 1.79, 45.87], [-8.55, 6.69, 45.87], [-7.41, 0.25, 44.34], [-4.58, 2.24, 43.82], [-5.69, 6.23, 43.82], [-7.41, 4.24, 43.28], [-8.55, 5.77, 41.77], [-6.27, 2.71, 41.77], [-5.12, 4.23, 40.27], [-6.77, 6.29, 39.81], [-7.94, 2.3, 39.63], [-5.13, 0.32, 39.14], [-6.27, 1.86, 37.64], [-8.49, 6.73, 37.78], [-7.6, 0.42, 36.23], [-5.84, 6.48, 35.95], [-13.58, 2.72, 59.87], [-2.64, 4.48, 59.71], [-4.04, 5.86, 58.27], [-1.83, 2.77, 58.1], [-0.56, 4.33, 56.69], [-2.38, 6.31, 56.25], [-3.51, 2.35, 55.97], [-0.6, 0.25, 55.57], [-1.73, 1.79, 54.06], [-4.0, 6.69, 54.07], [-2.86, 0.25, 52.54], [-0.04, 2.24, 52.02], [-1.15, 6.23, 52.02], [-2.87, 4.24, 51.48], [-4.01, 5.77, 49.97], [-1.73, 2.71, 49.97], [-0.59, 4.24, 48.44], [-2.31, 6.23, 47.92], [-3.42, 2.24, 47.92], [-0.6, 0.25, 47.38], [-1.73, 1.79, 45.87], [-4.0, 6.69, 45.87], [-2.86, 0.25, 44.34], [-0.04, 2.24, 43.82], [-1.15, 6.23, 43.82], [-2.87, 4.24, 43.28], [-4.01, 5.77, 41.77], [-1.73, 2.71, 41.77], [-0.59, 4.23, 40.27], [-2.26, 6.29, 39.78], [-3.34, 2.31, 39.55], [-0.62, 0.32, 39.14], [-1.64, 1.87, 37.57], [-3.93, 6.77, 37.65], [-2.91, 0.41, 36.1], [-1.01, 6.73, 35.57]], "relaxed_positions_A": [[-2.99, 1.78, 7.33], [-2.99, 6.2, 7.33], [-0.74, 2.12, 8.48], [-0.74, 5.84, 8.46], [-5.91, 7.96, 8.32], [-3.68, 0.0, 8.48], [-3.15, 3.99, 8.84], [-6.02, 3.98, 9.36], [-2.76, 0.0, 10.53], [-0.02, 7.97, 10.81], [-0.2, 3.99, 11.35], [-2.43, 3.98, 11.37], [-3.81, 1.81, 12.1], [-3.81, 6.17, 12.1], [-6.35, 2.17, 12.43], [-6.35, 5.8, 12.43], [-2.94, 1.82, 14.64], [-2.94, 6.16, 14.64], [-0.4, 2.18, 14.96], [-0.4, 5.79, 14.96], [-5.84, 0.0, 15.71], [-3.62, 0.0, 15.76], [-3.41, 3.99, 16.08], [-6.1, 3.99, 16.46], [-2.69, 0.0, 17.77], [-0.0, 0.0, 18.15], [-0.21, 3.99, 18.47], [-2.43, 3.99, 18.52], [-3.81, 1.81, 19.27], [-3.81, 6.17, 19.27], [-6.35, 2.17, 19.59], [-6.35, 5.8, 19.59], [-2.94, 1.82, 21.8], [-2.94, 6.16, 21.8], [-0.4, 2.18, 22.13], [-0.4, 5.79, 22.13], [-5.84, 0.0, 22.88], [-3.62, 0.0, 22.92], [-3.41, 3.99, 23.25], [-6.1, 3.99, 23.62], [-2.69, 0.0, 24.94], [-0.0, 0.0, 25.31], [-0.21, 3.99, 25.64], [-2.43, 3.99, 25.68], [-3.81, 1.81, 26.43], [-3.81, 6.17, 26.43], [-6.35, 2.17, 26.76], [-6.35, 5.8, 26.76], [-2.94, 1.82, 28.97], [-2.94, 6.16, 28.97], [-0.4, 2.18, 29.3], [-0.4, 5.79, 29.3], [-5.83, 7.95, 30.09], [-3.6, 0.01, 30.08], [-3.3, 4.01, 30.51], [-6.03, 3.96, 30.69], [-2.65, 0.06, 32.1], [-13.6, 0.43, 32.47], [-0.23, 4.03, 32.81], [-2.47, 3.85, 33.0], [-3.82, 1.51, 33.96], [-3.96, 5.98, 33.05], [-6.13, 2.62, 34.21], [-6.51, 6.12, 33.53], [-9.81, 1.78, 7.33], [-9.8, 6.2, 7.33], [-7.55, 2.12, 8.48], [-7.55, 5.84, 8.46], [-12.72, 7.96, 8.32], [-10.5, 0.0, 8.48], [-9.96, 3.99, 8.84], [-12.84, 3.98, 9.36], [-9.58, 0.0, 10.53], [-6.84, 7.97, 10.81], [-7.02, 3.99, 11.35], [-9.25, 3.98, 11.37], [-10.62, 1.81, 12.1], [-10.62, 6.17, 12.1], [-13.17, 2.17, 12.43], [-13.17, 5.8, 12.43], [-9.76, 1.82, 14.64], [-9.76, 6.16, 14.64], [-7.22, 2.18, 14.96], [-7.22, 5.79, 14.96], [-12.66, 0.0, 15.71], [-10.44, 0.0, 15.76], [-10.23, 3.99, 16.08], [-12.91, 3.99, 16.46], [-9.51, 0.0, 17.77], [-6.82, 0.0, 18.15], [-7.03, 3.99, 18.47], [-9.25, 3.99, 18.52], [-10.62, 1.81, 19.27], [-10.62, 6.17, 19.27], [-13.17, 2.17, 19.59], [-13.17, 5.8, 19.59], [-9.76, 1.82, 21.8], [-9.76, 6.16, 21.8], [-7.22, 2.18, 22.13], [-7.22, 5.79, 22.13], [-12.66, 0.0, 22.88], [-10.44, 0.0, 22.92], [-10.23, 3.99, 23.25], [-12.91, 3.99, 23.62], [-9.51, 0.0, 24.94], [-6.82, 0.0, 25.31], [-7.03, 3.99, 25.64], [-9.25, 3.99, 25.68], [-10.62, 1.81, 26.43], [-10.62, 6.17, 26.43], [-13.17, 2.17, 26.76], [-13.17, 5.8, 26.76], [-9.76, 1.82, 28.97], [-9.76, 6.16, 28.97], [-7.22, 2.18, 29.3], [-7.22, 5.79, 29.3], [-12.65, 7.95, 30.05], [-10.42, 0.01, 30.08], [-10.17, 4.01, 30.53], [-12.92, 3.96, 30.77], [-9.39, 0.01, 32.06], [-6.47, 0.72, 32.52], [-6.93, 4.06, 32.73], [-9.16, 3.7, 32.94], [-10.99, 1.57, 33.28], [-10.53, 5.85, 33.05], [-13.19, 2.36, 34.2], [-13.08, 5.97, 33.65], [-9.01, 2.69, 59.84], [-11.7, 4.45, 59.68], [-13.1, 5.84, 58.25], [-10.89, 2.75, 58.08], [-9.62, 4.31, 56.67], [-11.44, 6.28, 56.22], [-12.57, 2.32, 55.95], [-9.66, 0.23, 55.54], [-10.79, 1.76, 54.04], [-13.06, 6.67, 54.04], [-11.92, 0.23, 52.52], [-9.1, 2.22, 51.99], [-10.21, 6.2, 51.99], [-11.93, 4.21, 51.46], [-13.07, 5.75, 49.94], [-10.79, 2.68, 49.94], [-9.65, 4.21, 48.42], [-11.37, 6.2, 47.89], [-12.48, 2.21, 47.89], [-9.66, 0.23, 47.36], [-10.79, 1.76, 45.84], [-13.06, 6.67, 45.84], [-11.92, 0.23, 44.32], [-9.1, 2.22, 43.79], [-10.21, 6.2, 43.79], [-11.93, 4.21, 43.26], [-13.07, 5.75, 41.74], [-10.79, 2.68, 41.74], [-9.65, 4.21, 40.23], [-11.32, 6.29, 39.82], [-12.4, 2.29, 39.56], [-9.69, 0.29, 39.16], [-10.69, 1.85, 37.55], [-13.01, 6.67, 37.74], [-12.07, 0.38, 36.2], [-10.15, 6.64, 35.83], [-4.46, 2.69, 59.84], [-7.15, 4.45, 59.68], [-8.55, 5.84, 58.25], [-6.35, 2.75, 58.08], [-5.08, 4.31, 56.67], [-6.89, 6.28, 56.22], [-8.03, 2.32, 55.95], [-5.12, 0.23, 55.54], [-6.25, 1.76, 54.04], [-8.52, 6.67, 54.04], [-7.38, 0.23, 52.52], [-4.55, 2.22, 51.99], [-5.66, 6.2, 51.99], [-7.38, 4.21, 51.46], [-8.52, 5.75, 49.94], [-6.24, 2.68, 49.94], [-5.11, 4.21, 48.42], [-6.82, 6.2, 47.89], [-7.94, 2.21, 47.89], [-5.11, 0.23, 47.36], [-6.25, 1.76, 45.84], [-8.52, 6.67, 45.84], [-7.38, 0.23, 44.32], [-4.55, 2.22, 43.79], [-5.66, 6.2, 43.79], [-7.38, 4.21, 43.26], [-8.52, 5.75, 41.74], [-6.24, 2.68, 41.74], [-5.1, 4.21, 40.22], [-6.72, 6.33, 39.88], [-7.88, 2.3, 39.58], [-5.12, 0.33, 39.12], [-6.2, 1.89, 37.58], [-8.4, 6.68, 37.75], [-7.61, 0.45, 36.18], [-5.81, 6.55, 36.05], [-13.55, 2.69, 59.84], [-2.61, 4.45, 59.68], [-4.01, 5.84, 58.25], [-1.8, 2.75, 58.08], [-0.53, 4.31, 56.67], [-2.35, 6.28, 56.22], [-3.48, 2.32, 55.95], [-0.57, 0.23, 55.54], [-1.7, 1.76, 54.04], [-3.97, 6.67, 54.04], [-2.83, 0.23, 52.52], [-0.01, 2.22, 51.99], [-1.12, 6.2, 51.99], [-2.84, 4.21, 51.46], [-3.98, 5.75, 49.94], [-1.7, 2.68, 49.94], [-0.56, 4.21, 48.42], [-2.28, 6.2, 47.89], [-3.39, 2.21, 47.89], [-0.57, 0.23, 47.36], [-1.7, 1.76, 45.84], [-3.97, 6.67, 45.84], [-2.83, 0.23, 44.32], [-0.01, 2.22, 43.79], [-1.12, 6.2, 43.79], [-2.84, 4.21, 43.26], [-3.98, 5.75, 41.74], [-1.7, 2.68, 41.74], [-0.56, 4.21, 40.22], [-2.21, 6.32, 39.85], [-3.31, 2.32, 39.52], [-0.59, 0.32, 39.13], [-1.6, 1.87, 37.52], [-3.88, 6.72, 37.69], [-2.91, 0.37, 36.11], [-1.05, 6.62, 35.72]], "largest_force_eV_per_A": 0.039}, "notes_on_the_results": {"warnings": ["CdAs₂'s bare levels, and so the dipole, are those of its partly filled plane, and may be far from a real surface's. So may the line-up, where the crystals hardly bond.", "In r²SCAN's narrower gaps the two crystals' bands overlap, so charge that passes between them may make the offsets too small."]}, "run_times": ["structure search with the learned potential PET-MAD and D3 (236 atoms): 633 s on 16 vCPUs (AMD EPYC).", "r²SCAN+rVV10 potentials and edges of a bulk crystal in our DFT code, 2 runs (6 to 16 atoms): 7 to 12 s each on 16 vCPUs (AMD EPYC).", "HSE06 band edges of a bulk crystal in our DFT code, 2 runs (6 to 16 atoms): 16 to 24 s each on 16 vCPUs (AMD EPYC).", "r²SCAN+rVV10 relaxation of a slab in our DFT code, 3 runs (108 to 236 atoms): 262 to 1,508 s each on 16 vCPUs (AMD EPYC, Intel Xeon).", "r²SCAN+rVV10 single point of a slab in our DFT code (236 atoms): 344 s on 60 vCPUs (AMD EPYC).", "r²SCAN+rVV10 single point of a slab in our DFT code, 2 runs (108 to 128 atoms): 187 to 194 s each on 16 vCPUs (AMD EPYC)."]}